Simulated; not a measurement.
{"formula": "Ba3Ag9Al2", "space_group": "Immm", "property": "orbital make-up of the electronic states", "method": {"name": "r²SCAN, with Löwdin's projections of the states", "program": "our DFT code", "known_error": "In our tests on 61 crystals, our DFT code and VASP agreed within 0.05 eV on a centre and 1 point on a share nine times in ten, but another choice of orbitals often changes a share by 10 to 60% of itself, and typically moves a centre by 0.1 eV, or by 0.3 for an early metal's d and 0.7 for a metal's p."}, "notes": ["Our DFT code projects the states on free atoms' orbitals, made orthogonal by Löwdin's method, and our own script averages over energy, so counts and shares are approximate.", "A shell's centre is the mean energy of the middle 80% of its filled states, over all its element's atoms, and its marks are the means around their 10% and 90% points. Its count includes its share of the bonds, so a formally empty shell has one too.", "Energies are from the Fermi level, and states are counted down to −12 eV, or −17 for Ba 5p and Al 3p. A shell may have gaps between its marks, so its centre is a mean and needn't be a level. Weight in a distant band can pull a mark far out, and the centre too.", "Densities of states are of both spins, and are converged to about 5%, except beside narrow peaks and in dips. Those at the Fermi level are averaged over about 0.1 eV, so beside a steep edge they take in its tail.", "The rest of the states lies in shells that aren't named, such as most elements' outer s, or in no orbital, as between the atoms. Most metals' empty p shells aren't projected on, so their neighbours' counts and shares take in part of that weight.", "The empty d shell of Ba is projected on for the shares, and not for the counts.", "The d shell of Ba is wide enough to take in part of the neighbours' states, so its weight at the Fermi level can be too high.", "These states are calculated without spin–orbit coupling, which would split Ba 5p."], "caution": "The crystal's structure or ground state is in some doubt; see the notes after the results.", "structure": {"cell": {"a": 4.7, "b": 10.975, "c": 13.576}, "sites": [["Ba", "2a", 0, 0, 0], ["Ba", "4i", 0, 0, 0.3044], ["Ag", "2d", 0.5, 0, 0.5], ["Ag", "8l", 0, 0.283, 0.105], ["Ag", "8l", 0, 0.3094, 0.3119], ["Al", "4h", 0, 0.2311, 0.5]], "relaxed_in": "r²SCAN", "starting_structure": "a guess, made by putting other elements into a known structure and scaling its cell"}, "values": {"filled_shells": {"Ba 5p": {"electrons_per_atom": 6.0, "centre_eV": -14.19, "lower_mark_eV": -14.6, "upper_mark_eV": -14.0}, "Ag 4d": {"electrons_per_atom": 9.9, "centre_eV": -5.02, "lower_mark_eV": -6.0, "upper_mark_eV": -4.0}, "Al 3p": {"electrons_per_atom": 2.8, "centre_eV": -2.54, "lower_mark_eV": -6.0, "upper_mark_eV": -0.3}}, "states_at_the_fermi_level_per_eV_per_atom": 0.48, "mean_states_per_eV_per_atom_in_ranges_from_the_fermi_level": {"−1.5 to 0 eV": 0.37, "−0.3 to 0 eV": 0.44, "0 to 0.3 eV": 0.55, "0 to 1.5 eV": 0.56}, "shares_at_the_fermi_level_percent": {"Ba 5d": 31, "Al 3p": 28, "Ag 4d": 6, "the rest": 35}, "states_at_the_fermi_level_per_eV_per_atom_of_its_element": {"Ba 5d": 0.69, "Ag 4d": 0.048, "Al 3p": 0.96}}, "ground_state": {"method": "r²SCAN", "program": "our DFT code", "energy_above_hull_meV_per_atom": 90, "magnetic_order": "none"}, "notes_on_the_results": {"notes": ["Within 1.5 eV of the Fermi level the density of states, per eV and atom and averaged over about 0.1 eV, is highest (0.71) at +1.10 eV. Within 1.5 eV of the Fermi level it is lowest (0.29) at the lower end of that range.", "The remaining notes are on the crystal's structure and ground state.", "The crystal's relaxation moved far from the starting structure."]}, "run_times": {"this_property": ["Our DFT code, r²SCAN single point with density of states, 2 runs (14 atoms, 8×8×8 k-mesh, 15×15×15 k-mesh for the density of states): 2.0 to 4.1 min each on 16 vCPUs.", "Of these, the runs added for the analysis of the shells (methods run: r²SCAN) used 33 vCPU-minutes.", "Of these, the runs added for the analysis of the Fermi level (methods run: r²SCAN) used 66 vCPU-minutes.", "A calculation may also rest on runs that weren't added for it."]}}